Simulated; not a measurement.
{"property": "nucleation of a metal on a surface: a small cluster, flat against heaped", "metal": "Sn", "atoms": 4, "substrate": "bare GaAs(110)", "series": ["Sn clusters on bare GaAs(110), by the number of atoms", "Clusters of 4 atoms on bare GaAs(110), by the metal", "Clusters of 4 Sn atoms, by the substrate"], "slab": "The slab was cut from the bulk crystal, with 5 atomic layers and a bare, relaxed back. The lowest 2 are held. Its cell has 60 atoms.", "method": "Plane-wave PAW DFT in our DFT code, with a dipole correction, a 2×2 k-mesh shifted off Γ and 0.03 eV of Gaussian smearing, from which the energies are extrapolated to none. r²SCAN+rVV10 (cutoff 450 eV) chose the structures. PBEsol (420 eV) and rev-vdW-DF2 (420 eV) relaxed those again wherever they give a value, with no wider search. All are on r²SCAN+rVV10's lattice. HSE06+D3(BJ) (420 eV) gives single points on r²SCAN+rVV10's structures. r²SCAN+rVV10 in VASP (600 eV) gives single points on r²SCAN+rVV10's structures, for which two starts of the spins were tried. In our DFT code each final energy had a search for lower electronic states with collinear spins, which doesn't try every magnetic order. There is no spin–orbit, zero-point or thermal term, and no vibrations were calculated. The free atom is in each method's lowest state, which needn't be the real atom's.", "search": "The learned potentials PET-MAD-S v1.6.0 and PET-OMat-S v1.0.0 (with D3) and a third one relaxed 490 random, grown and altered starts, and any that split or came within 4.3 Å of its periodic image was dropped. r²SCAN+rVV10 at 450 eV on a 1×1 k-mesh shifted off Γ began to relax 18 of their low structures, and went on with 6, of which 3 had the full settings. A potential also chose some of the relaxations' steps, but every structure here ends on DFT's own forces (at most 0.06 eV/Å, or 0.08 in the other relaxed methods).", "definitions": "A cluster is heaped if an atom sits on top of others, or stands over 1.2 Å above one and clearly further from the slab, so an upright one counts. Any other is called flat, and can be tilted, puckered or even three-dimensional. Either may be a saddle. One under which a bond of the slab has parted counts apart, as reacted. Reactions, alloying and defects weren't searched for. But for their difference, the energies are of the lower of flat and heaped, and a positive binding is a gain.", "known_errors": "This method missed our own marks against measurements. In r²SCAN+rVV10, dimers' binding on metals had a median error of 47% (0.09 eV; always guessing the measured median gives 34%), too strong in 6 of 14, with the right sign in 10 of 11 changes over 0.1 eV. Lone atoms' binding, nearly all on metals, had a median error of 26% (0.53 eV; always guessing the measured median gives 15%), too strong in 21 of 26, with the right sign in 48 of 62 changes over 0.1 eV. Whether the flat cluster of six is the lower gave the observed wetting in 50 of 59 pairs, and wrongly said 'wets' in 9 and 'does not wet' in 0, while guessing that metals alone are wetted gets 50. No nitride, silica or passivated face was among these. A search of twice the effort from another seed, on 25 random pairs of this sort, ended over 0.1 eV lower for 8 of 129 structures and as much higher for 1 (by at most 1.2 eV, or 11% of that one's binding against free atoms). It found 6 forms that the first hadn't, and missed 3. With a denser mesh (and a metal one layer thicker) or a wider sheet, the binding per atom of 12 clusters of four against free atoms moved by at most 0.09 eV (2%). Heaped less flat moved by at most 0.11 eV (10% of its mean size), but for one case whose new search missed the lowest heap, by 2.0 eV.", "doubts": ["Some of these results are doubtful; see the notes after them."], "note": "Its flat form's atoms differ in height by 0.9 Å, so that form isn't a level layer.", "energies_eV": {"heaped less flat, for the whole cluster (positive if flat is lower)": {"r²SCAN+rVV10": 0.1, "PBEsol": 0.04, "rev-vdW-DF2": 0.01, "HSE06+D3(BJ)": 0.22, "r²SCAN+rVV10 in VASP": 0.1}, "binding per atom, against lone adatoms": {"r²SCAN+rVV10": 0.39, "PBEsol": 0.33, "rev-vdW-DF2": 0.32, "HSE06+D3(BJ)": 0.45}, "binding of the last atom, against a lone adatom": {"r²SCAN+rVV10": 0.7, "PBEsol": 0.62, "rev-vdW-DF2": 0.56}, "binding per atom, against free atoms": {"r²SCAN+rVV10": 3.05, "PBEsol": 3.22, "rev-vdW-DF2": 3.0, "HSE06+D3(BJ)": 3.18, "r²SCAN+rVV10 in VASP": 3.02}, "binding against two clusters, of 2 and 2 atoms": {"r²SCAN+rVV10": 0.73, "PBEsol": 0.68, "rev-vdW-DF2": 0.53, "HSE06+D3(BJ)": 0.67}}, "agreement_on_the_sign": {"heaped less flat, for the whole cluster (positive if flat is lower)": "too close to tell, as a value is within 0.05 eV of zero", "binding per atom, against lone adatoms": "all 4 methods agree"}, "structures_in_r²SCAN+rVV10": {"surface_cell_ang": [[11.98, 0.0], [0.0, 11.3]], "flat": {"shape": "planar", "raised_atoms": 0, "distances_between_neighbours_ang": [2.78, 2.98, 3.03], "each_atom's_nearest_in_the_slab_ang": ["Ga 2.79", "Ga 2.80, As 2.83", "As 2.77, As 2.86, Ga 3.16", "As 2.79, Ga 2.88, Ga 3.06"], "heights_over_the_clean_slab's_highest_atom_but_H_ang": [2.15, 1.84, 1.76, 1.23], "largest_move_of_a_slab_atom_but_H_ang": 0.96, "bader_charge_e": 0.89, "atoms'_Hirshfeld_moments_muB": [0.0, 0.0, 0.0, 0.0], "moment_of_the_cell_muB": 0.0, "highest_filled_and_lowest_empty_level_on_the_mesh_from_the_vacuum_eV": [-4.86, -3.73], "binding_within_the_cluster_lifted_off_and_frozen_eV": 6.28, "binding_of_that_frozen_cluster_to_the_slab_eV": 5.91, "distance_to_its_periodic_image_ang": 6.9, "atoms_from_its_middle_ang": ["Sn 0.06 -0.23 0.40", "Sn 2.71 -1.56 0.09", "Sn -0.30 2.75 0.02", "Sn -2.46 -0.97 -0.51"], "nearest_slab_atoms_ang": ["As 1.54 1.99 -1.92", "As -2.36 -3.40 -1.87", "Ga -0.44 0.54 -2.24", "Ga 3.57 0.42 -1.69", "As 1.78 -3.37 -1.88", "As -2.26 2.16 -1.97", "Ga -4.30 0.71 -1.96"]}, "heaped": {"shape": "three-dimensional", "raised_atoms": 1, "distances_between_neighbours_ang": [2.98, 3.02, 3.02, 3.65], "each_atom's_nearest_in_the_slab_ang": ["As 2.71, Ga 2.79, As 3.02", "Ga 2.66, Ga 2.66, As 2.80", "As 3.61", "As 2.71, Ga 2.79, As 3.01"], "heights_over_the_clean_slab's_highest_atom_but_H_ang": [1.3, 1.46, 3.37, 1.3], "largest_move_of_a_slab_atom_but_H_ang": 0.63, "bader_charge_e": 0.89, "atoms'_Hirshfeld_moments_muB": [0.0, 0.0, 0.0, 0.0], "moment_of_the_cell_muB": 0.0, "highest_filled_and_lowest_empty_level_on_the_mesh_from_the_vacuum_eV": [-4.98, -4.04], "binding_within_the_cluster_lifted_off_and_frozen_eV": 7.03, "binding_of_that_frozen_cluster_to_the_slab_eV": 5.06, "distance_to_its_periodic_image_ang": 8.0, "atoms_from_its_middle_ang": ["Sn -1.83 1.18 -0.56", "Sn 0.00 -2.33 -0.40", "Sn 0.00 -0.04 1.52", "Sn 1.83 1.18 -0.56"], "nearest_slab_atoms_ang": ["Ga -2.03 -2.32 -2.13", "Ga 2.02 -2.32 -2.13", "As 0.00 -0.10 -2.09", "Ga -2.02 3.44 -2.17", "Ga 2.02 3.44 -2.17", "As 3.81 -0.65 -1.90", "As -3.81 -0.65 -1.90"]}}, "states_in_HSE06+D3(BJ)": {"flat": {"moment_of_the_cell_muB": 0.0, "highest_filled_and_lowest_empty_level_on_the_mesh_from_the_vacuum_eV": [-4.96, -3.52]}, "heaped": {"moment_of_the_cell_muB": 0.0, "highest_filled_and_lowest_empty_level_on_the_mesh_from_the_vacuum_eV": [-5.08, -3.86]}, "clean slab": {"band_edges_from_the_vacuum_on_a_2x2_mesh_through_Gamma_eV": [-5.33, -4.0]}, "D3's_part_of_heaped_less_flat_which_can_jump_with_coordination_eV": 0.15}, "lone_adatom": {"binding_against_the_free_atom_eV": {"r²SCAN+rVV10": 2.66, "PBEsol": 2.89, "rev-vdW-DF2": 2.68, "HSE06+D3(BJ)": 2.73}, "in_r²SCAN+rVV10": {"each_atom's_nearest_in_the_slab_ang": ["Ga 2.80, Ga 2.81, As 2.95, As 3.07"], "heights_over_the_clean_slab's_highest_atom_but_H_ang": [0.98], "largest_move_of_a_slab_atom_but_H_ang": 0.4, "bader_charge_e": 0.38, "atoms'_Hirshfeld_moments_muB": [0.0], "moment_of_the_cell_muB": 0.0, "highest_filled_and_lowest_empty_level_on_the_mesh_from_the_vacuum_eV": [-5.09, -3.91]}}, "free_atom's_unpaired_electrons": {"r²SCAN+rVV10": 2.0, "PBEsol": 2.0, "rev-vdW-DF2": 2.0, "HSE06+D3(BJ)": 2.0, "r²SCAN+rVV10 in VASP": 2.0}, "clean_slab_in_r²SCAN+rVV10": {"band_edges_from_the_vacuum_on_a_2x2_mesh_through_Gamma_eV": [-5.17, -4.16]}, "other_runs": "Those of the lone adatom, the clean slab and the other references are in this pair's record of two atoms, and each smaller cluster's in its own.", "notes_on_the_results": {"doubts": ["The program questioned the state or energy of the free atom in PBEsol (fractionally_occupied_shell) and the free atom in rev-vdW-DF2 (fractionally_occupied_shell)."]}, "run_times": ["relaxations with a learned potential, and not DFT, 5 runs (64 atoms): 1 to 6 s each on one shared H100.", "search for a cluster's structures on the learned potential PET-MAD-S v1.6.0 (64 atoms): 378 s on 8 vCPUs (AMD EPYC).", "search for a cluster's structures on the learned potential PET-OMat-S v1.0.0 (64 atoms): 449 s on 8 vCPUs (AMD EPYC).", "r²SCAN+rVV10 points of a first look at a cluster, in our DFT code, 9 runs (64 atoms): 116 to 160 s each on 8 vCPUs (AMD EPYC, AMD EPYC 9755).", "r²SCAN+rVV10 points of a first look at a cluster (first steps chosen on PET-MAD-S v1.6.0, corrected to them), in our DFT code, 6 runs (64 atoms): 123 to 293 s each on 8 vCPUs (AMD EPYC, AMD EPYC 9755).", "r²SCAN+rVV10 points of a first look at a cluster (first steps chosen on PET-OMat-S v1.0.0, corrected to them), in our DFT code, 3 runs (64 atoms): 109 to 223 s each on 8 vCPUs (AMD EPYC, AMD EPYC 9755, Intel Xeon).", "r²SCAN+rVV10 points that relax a cluster (first steps chosen on PET-OMat-S v1.0.0, corrected to them), in our DFT code (64 atoms): 38 s on 8 vCPUs (AMD EPYC 9755).", "r²SCAN+rVV10 points that relax a cluster (first steps chosen on PET-MAD-S v1.6.0, corrected to them), in our DFT code, 2 runs (64 atoms): 86 to 100 s each on 8 vCPUs (AMD EPYC 9755).", "r²SCAN+rVV10 points that relax a cluster, with the search for lower states, in our DFT code, 2 runs (64 atoms): 243 to 281 s each on 16 vCPUs (AMD EPYC).", "r²SCAN+rVV10 points that relax a cluster, with the search for lower states (first steps chosen on PET-MAD-S v1.6.0, corrected to them), in our DFT code (64 atoms): 276 s on 16 vCPUs (AMD EPYC).", "PBEsol points that relax a cluster, with the search for lower states, in our DFT code (64 atoms): 152 s on 16 vCPUs (Intel Xeon).", "rev-vdW-DF2 points that relax a cluster, with the search for lower states, in our DFT code (64 atoms): 171 s on 16 vCPUs (AMD EPYC).", "HSE06+D3(BJ) single point of a cluster on its slab, with the search for lower states, in our DFT code, 2 runs (64 atoms): 1,085 to 1,960 s each on 32 vCPUs (AMD EPYC, Intel Xeon).", "r²SCAN+rVV10 single points of a cluster lifted off its slab, with the search for lower states, in our DFT code, 2 runs (4 atoms): 159 to 462 s each on 8 vCPUs (AMD EPYC, Intel Xeon).", "PBEsol points that relax a cluster, with the search for lower states (first steps chosen on PET-MAD-S v1.6.0, corrected to them), in our DFT code (64 atoms): 150 s on 16 vCPUs (AMD EPYC).", "rev-vdW-DF2 points that relax a cluster, with the search for lower states (first steps chosen on PET-MAD-S v1.6.0, corrected to them), in our DFT code (64 atoms): 254 s on 16 vCPUs (AMD EPYC)."]}